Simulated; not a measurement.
{"material": "Fm-3m YH₂(111) on C2/c Ta₂O₅(100)", "family": "metals on semiconductors and insulators", "design": {"substrate": "Ta2O5", "film": "YH2", "fit": 1}, "method": "One abrupt interface between two stoichiometric slabs in vacuum, at 0 K, with the film strained to the substrate. Indices are on the axes of each space group's standard setting. Each crystal was relaxed beforehand in r²SCAN+rVV10 in VASP. The learned potential PET-MAD ranked its faces and endings, and with D3 chose the arrangement, and but for magnetic metals and some other magnets set the film's thinning and inner displacements and each slab's far face, which DFT holds as they are. r²SCAN+rVV10 in our DFT code (PAW, 480 eV, dipole correction) relaxed up to 6 Å on each side of the interface, and the same atoms of each slab alone, for up to three pairs of endings. The values are those of the pair with the highest work of separation less the cost of its two cuts, which is the potential's less what the bare slabs gain in DFT. Band edges are those of the unstrained bulk crystals in HSE06, plus any spin–orbit shift from r²SCAN in VASP, lined up by the atoms' potentials in each slab's middle, and followed to the interface along any field there.", "check_against_measurements": {"summary": "The barriers were compared with published measurements on 249 pairs, whatever face was measured and with a pair's two barriers related by its measured gap, and were 0.45 eV off for electrons and 0.53 for holes (root mean square), with the largest misses on wide gaps. Their differences between two substrates under one metal beat predicting none, though for electrons only narrowly without the gaps of over 5 eV, but those between two metals on one substrate didn't: they were 0.44 eV off against 0.38, though 70% of those measured at 0.2 eV or more had the right sign. The works were compared with those of 62 pairs, mostly from liquid drops on ceramics or glass and then raised by 28% (the median by which the solid metals' calculated surface energies exceed their liquids' measured surface tensions), and were 0.76 J/m² too high on average, most of all on nitrides, SiC and diamond, and their differences were worse than predicting none (1.04 against 0.54 J/m²). The dipole is unchecked. Where two metals' barriers were calculated to differ by 0.65 eV or more, the measured difference was typically a third of that, so a ranking of metals is the calculation's, and may not hold in real contacts. The 25 electron barriers that were calculated at 0.6 eV or less, with 1.5 eV or more for holes, were 0.5 eV too low on average. About a fifth of the library was added after this comparison: most of its magnets, ordered alloys and semimetals, every crystal of over 24 atoms, and those with Pr, Nd or a noble gas. Eleven electron barriers with those metals, seven of them Cr's, were then 0.77 eV off, or 0.43 without Cr on BN, which was 2.2 eV too low. Three more were stopped unfinished.", "properties": {"electron barrier": {"bar": "missed, with an error in a change of substrate of 0.63 eV, against a bar of 0.40 and 1.31 for predicting no change", "least_change_taken_as_resolved": "0.65 eV"}, "hole barrier": {"bar": "missed, with an error in a change of substrate of 0.80 eV, against a bar of 0.40 and 1.71 for predicting no change", "least_change_taken_as_resolved": "0.8 eV"}}, "failed": {"a barrier's change between two metals on one substrate": "an error of 0.44 eV, against a bar of 0.40 and 0.38 for predicting no change", "work of separation": "an error in a change of 1.04 J/m², against a bar of 0.45 and 0.54 for predicting no change"}}, "known_limit": "Against measurements of liquid metals on crystals with a gap, this method's works of separation did worse than predicting no change. They are those of ideal, clean faces, and can be many times the measured ones, above all on diamond, SiC and nitrides. Our DFT code often warns that a k-mesh, which is shifted off Γ, lacks the crystal's symmetry. For 107 bulk crystals with that warning, the HSE06 gaps were within 0.1 eV of VASP's. Its effect on the slabs is untested.", "warnings": ["This is the B form of Ta₂O₅, which is made under pressure, and not the form of usual films.", "Nothing tests how far the two crystals would react in time, or whether this interface could be grown. Other faces, endings or oxygen contents can give very different values."], "caution": "Some of these results are doubtful; see the notes after them.", "substrate": {"formula": "Ta2O5", "space_group": "C2/c", "lattice_lengths_A": [12.798, 4.838, 5.511], "face": "(100)", "cells_in_the_ending": 1, "outer_planes_before_relaxing": "O₂, Ta₂ at 0.8 Å, O₂ at 1.2 Å, O₂ at 2.5 Å", "on_the_relaxed_bare_face": "each element's outermost atom lies at a depth of 0.0 Å for O and 0.8 Å for Ta", "hse06_gap_eV": 4.69, "r2scan_rvv10_gap_without_spin_orbit_coupling_eV": 3.68, "spin_orbit_coupling_included": true, "bare_ionisation_energy_eV": 8.86, "bare_electron_affinity_eV": 4.17}, "film": {"formula": "YH2", "space_group": "Fm-3m", "lattice_lengths_A": [5.192, 5.192, 5.192], "face": "(111)", "cells_in_the_ending": 1, "outer_planes_before_relaxing": "H, Y at 0.7 Å, H at 1.5 Å, H at 3.0 Å", "on_the_relaxed_bare_face": "each element's outermost atom lies at a depth of 0.0 Å for H and 0.9 Å for Y", "note": "The lattice lengths are the unstrained crystal's, and the bare levels the strained film's.", "bare_work_function_eV": 2.89}, "fit": "9 cells of YH₂(111) on 4 of Ta₂O₅(100), with [1-10] along [001], in 106.6 Å² and 276 atoms; the film is strained by +1.5% and +0.1% in the plane and −0.1% along its normal", "values": {"electron_barrier_eV": 0.36, "hole_barrier_eV": 4.32, "work_of_separation_J_per_m2": 1.28, "shortest_distance_across_A": 2.0, "interface_dipole_eV": -1.65}, "standard_errors": {"electron_barrier_eV": 0.2, "hole_barrier_eV": 0.2, "interface_dipole_eV": 0.2}, "definitions": {"electron_barrier_eV": "The substrate's conduction edge less the Fermi level.", "hole_barrier_eV": "The Fermi level less the substrate's valence edge.", "work_of_separation_J_per_m2": "The energy to part the interface into two relaxed slabs, with the film still strained.", "shortest_distance_across_A": "The shortest distance between an atom of the substrate and one of the film.", "interface_dipole_eV": "How far joining raises the film's levels against the substrate's, from where a common vacuum level puts them.", "standard_errors": "Rough allowances for tied endings, a field in a slab, charge in r²SCAN's bands or a semimetal's gap on the k-mesh. They aren't statistical, and leave out the method's own error."}, "search": ["the learned potential PET-MAD, with D3's dispersion, relaxed 32 placings, and has a work of separation of 1.45 J/m² for this one", "Ta₂O₅ ends, before relaxing and in one cell of its face, in O₂, Ta₂ at 0.8 Å, O₂ at 1.2 Å, O₂ at 2.5 Å", "YH₂ ends, before relaxing and in one cell of its face, in H, Y at 0.7 Å, H at 1.5 Å, H at 3.0 Å"], "other_endings": [], "bonding": "shortest distance across 2.00 Å (H–Ta, the film's atom first); contacts within 1.17 times their covalent radii and 0.7 Å of both atoms' shortest: H–Ta 3.8 per nm² at 2.00–2.20 Å, Y–O 15.0 per nm² at 2.27–2.94 Å", "structure": {"cell_A": [[0.0, 11.022, 0.0], [-9.676, -5.511, 0.0], [0.0, 0.0, 43.2]], "symbols": "O O Ta Ta O O O O O O Ta Ta O O O O Ta Ta O O O O O O Ta Ta O O O O Ta Ta O O O O O O Ta Ta O O O O Ta Ta O O O O O O Ta Ta O O O O Ta Ta O O O O O O Ta Ta O O O O Ta Ta O O O O O O Ta Ta O O O O Ta Ta O O O O O O Ta Ta O O O O Ta Ta O O O O O O Ta Ta O O O O Ta Ta O O O O O O Ta Ta O O O O Ta Ta O O O O O O Ta Ta O O O O Ta Ta O O O O O O Ta Ta O O O O Ta Ta O O O O O O Ta Ta O O H Y H H Y H H Y H H Y H H Y H H Y H H Y H H Y H H Y H H Y H H Y H H Y H H Y H H Y H H Y H H Y H H Y H H Y H H Y H H Y H H Y H H Y H H Y H H Y H H Y H H Y H H Y H H Y H H Y H H Y H H Y H H Y H H Y H H Y H H Y H H Y H", "substrate_atoms": 168, "positions_from_the_learned_potential_A": [[-4.7, 5.14, 6.82], [-0.15, 2.39, 6.82], [-3.76, 3.65, 7.63], [-1.08, 0.89, 7.63], [-2.57, 2.12, 7.63], [-2.28, 4.88, 7.63], [-0.5, 0.99, 9.42], [-4.35, 3.74, 9.42], [-2.14, 2.86, 10.76], [-2.7, 0.11, 10.76], [-1.19, 1.34, 11.15], [-3.64, 4.09, 11.15], [-0.35, 5.05, 11.97], [-4.49, 2.29, 11.97], [-2.07, 1.22, 13.07], [-2.77, 3.98, 13.07], [-1.23, 4.94, 13.89], [-3.61, 2.19, 13.89], [-0.27, 3.41, 14.28], [-4.56, 0.66, 14.28], [-2.88, 2.55, 15.62], [-1.96, 5.3, 15.62], [-4.56, 4.44, 16.97], [-0.27, 1.68, 16.97], [-3.61, 2.91, 17.35], [-1.23, 0.15, 17.35], [-2.77, 1.12, 18.17], [-2.07, 3.88, 18.17], [-4.47, 2.81, 19.32], [-0.35, 0.06, 19.31], [-3.63, 0.98, 20.0], [-1.21, 3.74, 20.02], [-2.71, 4.98, 20.53], [-2.13, 2.22, 20.51], [-0.4, 4.19, 21.78], [-4.54, 1.39, 21.71], [-2.15, 0.5, 23.05], [-2.76, 3.33, 23.04], [-1.25, 4.39, 23.4], [-3.65, 1.65, 23.3], [-0.54, 2.76, 24.31], [-4.47, 5.5, 24.22], [-4.7, -0.37, 6.82], [-0.15, 7.9, 6.82], [-3.76, -1.86, 7.63], [-1.08, 6.4, 7.63], [-2.57, 7.63, 7.63], [-2.28, -0.63, 7.63], [-0.5, 6.5, 9.42], [-4.35, -1.77, 9.42], [-2.14, 8.37, 10.76], [-2.7, 5.62, 10.76], [-1.19, 6.85, 11.15], [-3.64, -1.42, 11.15], [-0.35, 10.56, 11.97], [-4.49, 7.8, 11.97], [-2.07, 6.73, 13.07], [-2.77, -1.53, 13.07], [-1.23, -0.57, 13.89], [-3.61, 7.7, 13.89], [-0.27, 8.93, 14.28], [-4.56, 6.17, 14.28], [-2.88, 8.06, 15.62], [-1.96, -0.21, 15.62], [-4.56, -1.07, 16.97], [-0.27, 7.19, 16.97], [-3.61, 8.42, 17.35], [-1.23, 5.66, 17.35], [-2.77, 6.63, 18.17], [-2.07, 9.39, 18.17], [-4.48, 8.32, 19.3], [-0.36, 5.57, 19.31], [-3.62, 6.47, 19.98], [-1.23, 9.23, 19.99], [-2.7, -0.54, 20.51], [-2.14, 7.72, 20.53], [-0.31, 9.64, 21.71], [-4.5, 6.89, 21.7], [-2.09, 6.11, 23.34], [-2.67, 8.76, 23.17], [-1.16, 9.89, 23.3], [-3.71, 7.11, 23.32], [-0.32, 8.32, 24.42], [-4.42, 0.04, 24.25], [-9.54, -0.37, 6.82], [-4.99, 7.9, 6.82], [-8.6, -1.86, 7.63], [-5.92, 6.4, 7.63], [-7.41, -3.39, 7.63], [-7.12, -0.63, 7.63], [-5.33, 6.5, 9.42], [-9.18, -1.77, 9.42], [-6.98, -2.65, 10.76], [-7.54, 5.62, 10.76], [-6.03, 6.85, 11.15], [-8.48, -1.42, 11.15], [-5.19, -0.46, 11.97], [-9.33, -3.22, 11.97], [-6.91, 6.73, 13.07], [-7.6, -1.53, 13.07], [-6.07, -0.57, 13.89], [-8.44, -3.32, 13.89], [-5.11, -2.1, 14.28], [-9.4, -4.85, 14.28], [-7.72, -2.96, 15.62], [-6.8, -0.21, 15.62], [-9.4, -1.07, 16.97], [-5.11, 7.19, 16.97], [-8.44, -2.6, 17.35], [-6.07, 5.66, 17.35], [-7.6, 6.63, 18.17], [-6.91, -1.64, 18.17], [-9.33, -2.71, 19.31], [-5.18, 5.53, 19.31], [-8.46, -4.53, 20.05], [-6.05, -1.77, 20.05], [-7.54, -0.52, 20.49], [-6.98, -3.28, 20.48], [-5.43, -1.38, 21.9], [-9.06, -4.15, 21.92], [-7.23, 5.93, 24.08], [-7.46, -2.39, 23.71], [-5.85, -1.2, 23.68], [-8.71, -3.83, 23.71], [-4.9, 8.2, 24.42], [-9.61, -0.09, 24.57], [-9.54, 5.14, 6.82], [-4.99, 2.39, 6.82], [-8.6, 3.65, 7.63], [-5.92, 0.89, 7.63], [-7.41, 2.12, 7.63], [-7.12, 4.88, 7.63], [-5.33, 0.99, 9.42], [-9.18, 3.74, 9.42], [-6.98, 2.86, 10.76], [-7.54, 0.11, 10.76], [-6.03, 1.34, 11.15], [-8.48, 4.09, 11.15], [-5.19, 5.05, 11.97], [-9.33, 2.29, 11.97], [-6.91, 1.22, 13.07], [-7.6, 3.98, 13.07], [-6.07, 4.94, 13.89], [-8.44, 2.19, 13.89], [-5.11, 3.41, 14.28], [-9.4, 0.66, 14.28], [-7.72, 2.55, 15.62], [-6.8, 5.3, 15.62], [-9.4, 4.44, 16.97], [-5.11, 1.68, 16.97], [-8.44, 2.91, 17.35], [-6.07, 0.15, 17.35], [-7.6, 1.12, 18.17], [-6.91, 3.88, 18.17], [-9.35, 2.78, 19.3], [-5.18, 0.03, 19.29], [-8.46, 1.0, 20.07], [-6.0, 3.75, 20.18], [-7.52, 4.99, 20.5], [-6.99, 2.23, 20.47], [-5.53, 4.0, 22.02], [-9.0, 1.38, 21.98], [-7.11, 0.23, 23.91], [-7.33, 2.94, 24.12], [-6.1, 4.44, 23.86], [-8.62, 1.51, 23.78], [-4.56, 2.59, 24.77], [-0.09, 0.03, 24.5], [-6.4, 0.89, 36.38], [-7.49, -0.95, 35.46], [-5.35, -0.95, 34.8], [-7.49, -0.95, 33.26], [-5.35, -0.95, 32.5], [-6.43, 0.89, 31.77], [-5.36, -0.94, 30.24], [-6.45, 0.85, 29.51], [-7.58, -0.93, 28.66], [-6.51, 0.78, 27.18], [-7.75, -0.89, 26.42], [-5.72, -1.06, 25.85], [-6.4, 4.57, 36.38], [-7.49, 2.72, 35.46], [-5.35, 2.73, 34.8], [-7.49, 2.72, 33.26], [-5.35, 2.72, 32.5], [-6.43, 4.56, 31.77], [-5.35, 2.69, 30.24], [-6.41, 4.56, 29.62], [-7.5, 2.73, 28.81], [-6.35, 4.58, 27.5], [-7.31, 2.85, 26.6], [-5.28, 2.69, 27.31], [-6.4, -2.78, 36.38], [-7.49, 6.4, 35.46], [-5.35, 6.4, 34.8], [-7.49, 6.4, 33.26], [-5.35, 6.4, 32.5], [-6.43, -2.79, 31.77], [-5.34, 6.42, 30.25], [-6.47, -2.76, 29.53], [-7.5, 6.38, 28.84], [-6.55, -2.72, 27.26], [-7.38, 6.25, 26.65], [-5.29, 6.37, 26.54], [-3.18, 2.73, 36.38], [-4.26, 0.89, 35.46], [-2.13, 0.89, 34.8], [-4.27, 0.89, 33.26], [-2.13, 0.88, 32.5], [-3.21, 2.72, 31.77], [-2.14, 0.89, 30.25], [-3.21, 2.72, 29.51], [-4.31, 0.87, 28.72], [-3.11, 2.69, 27.24], [-4.35, 0.91, 26.44], [-2.21, 0.86, 25.89], [-3.18, 6.41, 36.38], [-4.26, 4.56, 35.46], [-2.13, 4.56, 34.8], [-4.27, 4.56, 33.26], [-2.13, 4.56, 32.5], [-3.21, 6.4, 31.77], [-2.14, 4.55, 30.23], [-3.19, 6.38, 29.51], [-4.27, 4.57, 28.72], [-3.14, 6.37, 27.18], [-4.29, 4.47, 26.37], [-2.09, 4.47, 25.54], [-3.18, -0.94, 36.38], [-4.26, 8.23, 35.46], [-2.13, 8.24, 34.8], [-4.27, 8.24, 33.26], [-2.13, 8.23, 32.5], [-3.21, -0.95, 31.77], [-2.13, 8.23, 30.24], [-3.22, -0.94, 29.51], [-4.32, 8.21, 28.83], [-3.25, -0.92, 27.23], [-4.36, 8.25, 26.63], [-2.29, 8.26, 25.95], [-9.63, -0.94, 36.38], [-1.04, 2.72, 35.46], [-8.58, -2.78, 34.8], [-1.04, 2.72, 33.26], [-8.58, -2.79, 32.5], [-9.66, -0.95, 31.77], [-8.6, -2.77, 30.25], [-0.01, 4.57, 29.48], [-1.07, 2.71, 28.78], [-0.13, 4.57, 27.2], [-1.04, 2.62, 26.55], [-8.52, -3.14, 25.82], [-9.63, 2.73, 36.38], [-1.04, 6.4, 35.46], [-8.58, 0.89, 34.8], [-1.04, 6.4, 33.26], [-8.58, 0.88, 32.5], [-9.66, 2.72, 31.77], [-8.58, 0.87, 30.23], [-9.67, 2.7, 29.53], [-1.08, 6.41, 28.67], [-9.66, 2.7, 27.29], [-1.06, 6.5, 26.37], [-8.48, 1.23, 25.9], [-9.63, -4.62, 36.38], [-1.04, 10.07, 35.46], [-8.58, 4.56, 34.8], [-1.04, 10.07, 33.26], [-8.58, 4.56, 32.5], [-9.66, -4.62, 31.77], [-8.58, 4.54, 30.25], [-9.67, -4.63, 29.55], [-1.05, 10.06, 28.75], [-9.64, -4.66, 27.32], [-0.95, 10.05, 26.53], [-8.53, 4.51, 26.45]], "relaxed_positions_A": [[-4.7, 5.14, 6.82], [-0.15, 2.39, 6.82], [-3.76, 3.65, 7.63], [-1.08, 0.89, 7.63], [-2.57, 2.12, 7.63], [-2.28, 4.88, 7.63], [-0.5, 0.99, 9.42], [-4.35, 3.74, 9.42], [-2.14, 2.86, 10.76], [-2.7, 0.11, 10.76], [-1.19, 1.34, 11.15], [-3.64, 4.09, 11.15], [-0.35, 5.05, 11.97], [-4.49, 2.29, 11.97], [-2.07, 1.22, 13.07], [-2.77, 3.98, 13.07], [-1.23, 4.94, 13.89], [-3.61, 2.19, 13.89], [-0.27, 3.41, 14.28], [-4.56, 0.66, 14.28], [-2.88, 2.55, 15.62], [-1.96, 5.3, 15.62], [-4.56, 4.44, 16.97], [-0.27, 1.68, 16.97], [-3.61, 2.91, 17.35], [-1.23, 0.15, 17.35], [-2.77, 1.12, 18.17], [-2.07, 3.88, 18.17], [-4.47, 2.82, 19.29], [-0.35, 0.07, 19.28], [-3.64, 1.02, 20.04], [-1.19, 3.78, 20.06], [-2.7, 5.01, 20.51], [-2.14, 2.25, 20.5], [-0.44, 4.19, 21.8], [-4.52, 1.4, 21.74], [-2.15, 0.55, 23.0], [-2.8, 3.38, 23.08], [-1.28, 4.42, 23.47], [-3.63, 1.68, 23.35], [-0.6, 2.77, 24.32], [-4.51, 5.44, 24.2], [-4.7, -0.37, 6.82], [-0.15, 7.9, 6.82], [-3.76, -1.86, 7.63], [-1.08, 6.4, 7.63], [-2.57, 7.63, 7.63], [-2.28, -0.63, 7.63], [-0.5, 6.5, 9.42], [-4.35, -1.77, 9.42], [-2.14, 8.37, 10.76], [-2.7, 5.62, 10.76], [-1.19, 6.85, 11.15], [-3.64, -1.42, 11.15], [-0.35, 10.56, 11.97], [-4.49, 7.8, 11.97], [-2.07, 6.73, 13.07], [-2.77, -1.53, 13.07], [-1.23, -0.57, 13.89], [-3.61, 7.7, 13.89], [-0.27, 8.93, 14.28], [-4.56, 6.17, 14.28], [-2.88, 8.06, 15.62], [-1.96, -0.21, 15.62], [-4.56, -1.07, 16.97], [-0.27, 7.19, 16.97], [-3.61, 8.42, 17.35], [-1.23, 5.66, 17.35], [-2.77, 6.63, 18.17], [-2.07, 9.39, 18.17], [-4.48, 8.33, 19.28], [-0.36, 5.58, 19.29], [-3.64, 6.52, 20.03], [-1.2, 9.27, 20.02], [-2.69, -0.51, 20.49], [-2.13, 7.75, 20.51], [-0.28, 9.61, 21.7], [-4.43, 6.86, 21.77], [-2.05, 6.18, 23.63], [-2.67, 8.8, 23.24], [-1.17, 9.97, 23.29], [-3.67, 7.17, 23.44], [-0.3, 8.27, 24.47], [-4.34, -0.0, 24.28], [-9.54, -0.37, 6.82], [-4.99, 7.9, 6.82], [-8.6, -1.86, 7.63], [-5.92, 6.4, 7.63], [-7.41, -3.39, 7.63], [-7.12, -0.63, 7.63], [-5.33, 6.5, 9.42], [-9.18, -1.77, 9.42], [-6.98, -2.65, 10.76], [-7.54, 5.62, 10.76], [-6.03, 6.85, 11.15], [-8.48, -1.42, 11.15], [-5.19, -0.46, 11.97], [-9.33, -3.22, 11.97], [-6.91, 6.73, 13.07], [-7.6, -1.53, 13.07], [-6.07, -0.57, 13.89], [-8.44, -3.32, 13.89], [-5.11, -2.1, 14.28], [-9.4, -4.85, 14.28], [-7.72, -2.96, 15.62], [-6.8, -0.21, 15.62], [-9.4, -1.07, 16.97], [-5.11, 7.19, 16.97], [-8.44, -2.6, 17.35], [-6.07, 5.66, 17.35], [-7.6, 6.63, 18.17], [-6.91, -1.64, 18.17], [-9.33, -2.7, 19.29], [-5.18, 5.55, 19.29], [-8.49, -4.48, 20.13], [-6.03, -1.72, 20.09], [-7.52, -0.5, 20.47], [-6.99, -3.25, 20.48], [-5.4, -1.39, 21.89], [-9.08, -4.18, 21.94], [-7.24, 6.03, 24.16], [-7.51, -2.27, 23.71], [-5.79, -1.13, 23.72], [-8.7, -3.71, 23.76], [-4.99, 8.18, 24.41], [-9.52, -0.15, 24.58], [-9.54, 5.14, 6.82], [-4.99, 2.39, 6.82], [-8.6, 3.65, 7.63], [-5.92, 0.89, 7.63], [-7.41, 2.12, 7.63], [-7.12, 4.88, 7.63], [-5.33, 0.99, 9.42], [-9.18, 3.74, 9.42], [-6.98, 2.86, 10.76], [-7.54, 0.11, 10.76], [-6.03, 1.34, 11.15], [-8.48, 4.09, 11.15], [-5.19, 5.05, 11.97], [-9.33, 2.29, 11.97], [-6.91, 1.22, 13.07], [-7.6, 3.98, 13.07], [-6.07, 4.94, 13.89], [-8.44, 2.19, 13.89], [-5.11, 3.41, 14.28], [-9.4, 0.66, 14.28], [-7.72, 2.55, 15.62], [-6.8, 5.3, 15.62], [-9.4, 4.44, 16.97], [-5.11, 1.68, 16.97], [-8.44, 2.91, 17.35], [-6.07, 0.15, 17.35], [-7.6, 1.12, 18.17], [-6.91, 3.88, 18.17], [-9.34, 2.79, 19.26], [-5.18, 0.05, 19.26], [-8.48, 1.04, 20.12], [-6.01, 3.78, 20.17], [-7.5, 5.03, 20.5], [-7.01, 2.26, 20.46], [-5.5, 4.01, 21.98], [-9.04, 1.33, 21.97], [-7.04, 0.3, 23.98], [-7.33, 3.0, 24.04], [-6.16, 4.56, 23.76], [-8.61, 1.54, 23.8], [-4.54, 2.53, 24.87], [-0.11, -0.0, 24.49], [-6.41, 0.9, 36.3], [-7.49, -0.94, 35.38], [-5.35, -0.94, 34.71], [-7.5, -0.94, 33.18], [-5.36, -0.95, 32.42], [-6.44, 0.89, 31.68], [-5.37, -0.94, 30.18], [-6.47, 0.85, 29.43], [-7.59, -0.91, 28.56], [-6.54, 0.8, 27.07], [-7.78, -0.82, 26.25], [-5.74, -1.06, 25.78], [-6.41, 4.58, 36.3], [-7.49, 2.73, 35.38], [-5.35, 2.73, 34.71], [-7.5, 2.73, 33.18], [-5.36, 2.73, 32.42], [-6.44, 4.57, 31.68], [-5.36, 2.69, 30.17], [-6.42, 4.58, 29.54], [-7.49, 2.74, 28.72], [-6.35, 4.6, 27.36], [-7.31, 2.87, 26.5], [-5.31, 2.67, 27.41], [-6.41, -2.77, 36.3], [-7.49, 6.4, 35.38], [-5.35, 6.41, 34.71], [-7.5, 6.41, 33.18], [-5.36, 6.4, 32.42], [-6.44, -2.78, 31.68], [-5.35, 6.43, 30.17], [-6.49, -2.73, 29.45], [-7.51, 6.4, 28.81], [-6.58, -2.7, 27.18], [-7.43, 6.3, 26.62], [-5.34, 6.36, 26.41], [-3.18, 2.74, 36.3], [-4.27, 0.89, 35.38], [-2.13, 0.9, 34.71], [-4.27, 0.89, 33.18], [-2.13, 0.89, 32.42], [-3.21, 2.73, 31.68], [-2.15, 0.89, 30.19], [-3.2, 2.73, 29.45], [-4.3, 0.87, 28.7], [-3.12, 2.69, 27.2], [-4.3, 0.89, 26.45], [-2.24, 0.9, 25.77], [-3.18, 6.41, 36.3], [-4.27, 4.57, 35.38], [-2.13, 4.57, 34.71], [-4.27, 4.57, 33.18], [-2.13, 4.57, 32.42], [-3.21, 6.4, 31.68], [-2.13, 4.56, 30.17], [-3.19, 6.38, 29.45], [-4.27, 4.58, 28.66], [-3.18, 6.36, 27.1], [-4.29, 4.48, 26.3], [-2.09, 4.45, 25.51], [-3.18, -0.94, 36.3], [-4.27, 8.24, 35.38], [-2.13, 8.24, 34.71], [-4.27, 8.24, 33.18], [-2.13, 8.24, 32.42], [-3.21, -0.94, 31.68], [-2.13, 8.23, 30.18], [-3.22, -0.94, 29.44], [-4.33, 8.22, 28.79], [-3.23, -0.93, 27.16], [-4.39, 8.26, 26.6], [-2.36, 8.27, 25.89], [-9.63, -0.94, 36.3], [-1.04, 2.73, 35.38], [-8.58, -2.78, 34.71], [-1.04, 2.73, 33.18], [-8.58, -2.78, 32.42], [-9.66, -0.94, 31.68], [-8.61, -2.77, 30.18], [-0.01, 4.58, 29.39], [-1.08, 2.72, 28.75], [-0.15, 4.58, 27.13], [-1.06, 2.61, 26.54], [-8.56, -3.16, 25.75], [-9.63, 2.74, 36.3], [-1.04, 6.4, 35.38], [-8.58, 0.9, 34.71], [-1.04, 6.41, 33.18], [-8.58, 0.89, 32.42], [-9.66, 2.73, 31.68], [-8.59, 0.88, 30.16], [-9.66, 2.71, 29.43], [-1.08, 6.41, 28.56], [-9.61, 2.69, 27.21], [-1.14, 6.52, 26.23], [-8.43, 1.29, 25.78], [-9.63, -4.61, 36.3], [-1.04, 10.08, 35.38], [-8.58, 4.57, 34.71], [-1.04, 10.08, 33.18], [-8.58, 4.57, 32.42], [-9.66, -4.62, 31.68], [-8.58, 4.54, 30.18], [-9.68, -4.63, 29.48], [-1.06, 10.06, 28.7], [-9.65, -4.67, 27.27], [-0.92, 10.04, 26.47], [-8.48, 4.52, 26.27]], "largest_force_eV_per_A": 0.076}, "notes_on_the_results": {"warnings": ["The Fermi level has reached r²SCAN's own conduction band, whose carriers hold it back, so the barriers are less sure. The edges are read just behind the relaxed atoms.", "The joined cell has rearranged, moving an atom of H in YH₂ by 1.7 Å, and another search could end elsewhere.", "The crystals have begun to react or mix, and the values include that. These atoms have lost at least half of their shortest bonds to their own crystal, and are bonded to the other: 1 O of Ta₂O₅ (from Ta to Y)."]}, "run_times": ["structure search with the learned potential PET-MAD and D3 (276 atoms): 1,178 s on 16 vCPUs (AMD EPYC).", "r²SCAN+rVV10 potentials and edges of a bulk crystal in our DFT code (14 atoms): 9 s on 16 vCPUs (Intel Xeon).", "HSE06 band edges of a bulk crystal in our DFT code (14 atoms): 10 s on 16 vCPUs (AMD EPYC).", "r²SCAN+rVV10 relaxation of a slab in our DFT code, 3 runs (108 to 276 atoms): 58 to 857 s each on 16 vCPUs (AMD EPYC, Intel Xeon).", "r²SCAN+rVV10 single point of a slab in our DFT code (276 atoms): 439 s on 60 vCPUs (Intel Xeon).", "r²SCAN+rVV10 single point of a slab in our DFT code, 2 runs (108 to 168 atoms): 107 to 442 s each on 16 vCPUs (Intel Xeon)."]}